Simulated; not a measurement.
{"property": "local vibrational modes of a defect", "host": "zinc-blende GaAs", "formula": "GaAs", "defect": "Cl on a site of As", "symbol": "Cl_As", "charge": "0", "space_group_of_the_host": "F-43m", "series": ["Local modes of an atom on a site of As in zinc-blende GaAs", "Local modes of Cl_As in zinc-blende GaAs, by charge", "Local modes of Cl_As(0) across hosts"], "method": "Every value is calculated by DFT, and not measured, in the plane-wave PAW program VASP 6.6.1, and is in the meta-GGA r²SCAN unless it's under another method's name. The cell has 64 sites, on the lattice of r²SCAN in our DFT code, with a shifted 2×2×2 k-mesh, a cutoff of 500 eV and the PAW files As_GW, Cl_GW and Ga_d_GW. Each run began with a rough one in PBEsol. The form and spin that it starts from were the lowest at this charge in HSE06, in a search of many sites, shapes and spins in our DFT code, in which this charge is stable for some Fermi levels. That leaves out states whose carrier spreads into the host's bands. Such a search misses a lower form in about 4% of cases. r²SCAN relaxed that start, and moved the light atom (Cl#1) by ±0.02 Å along three axes. The other force constants began as the perfect supercell's in r²SCAN, with guessed springs for new bonds. Those that a local mode needs were then calculated, by further moves along it, until at least 95% of it lay along calculated moves. That analysis is by our own code. To compare methods, r²SCAN, the screened hybrid HSE06 and the GGAs PBEsol and RPBE were each set to relax the defect in a cell of 64 sites with one k-point, and to move one light atom there along its stiffest axis. All keep that one lattice. Each method's own would change its values. There is no dispersion term, spin–orbit coupling, temperature or zero-point expansion of the lattice.", "lab_check": "For modes of heavier atoms, r²SCAN passed a check against 45 measured lines in semiconductors, with none in an oxide. It found no mode for one. Its harmonic values of the rest were 2.0% off on average and 9% at worst, and its changes between defects in one host were 8% off, with the right sign in 269 of the 270 that were over 3%. HSE06 was about 2% off, and PBEsol and RPBE 3 to 4% too low. Over both H and heavier atoms, 45 isotope shifts were 4.6% off. Most of the measured lines were read in abstracts, reviews and tables, and no mode in a gap of the host's bands was among them.", "known_error": "No larger cell was tried in this host. In silicon, a cell of this size with this k-mesh mostly gave wavenumbers up to 3% lower than one of 216 sites, and another structure for H beside Pt or Ag. Harder PAW files at 950 eV changed 115 defects' modes by 0.5% on average and 7% at most. Moving every atom changed three defects' by at most 0.2%. A mode near a band's edge can count as local in one cell and not in another, and one can be missed if it's weakly localised, above all in a gap, or if it lies mostly on a displaced neighbour. Under 1,000 cm⁻¹ HSE06's values, which come from its forces, are now and then rough. ", "definitions": "A local mode here lies outside the perfect crystal's phonon bands (over 1% above their top, or in a gap and 2.5% clear of them), and has at least 30% of its kinetic energy on the light atoms and their neighbours. The defect's other atoms may have modes of their own, which are given apart, and only where they were calculated and lie over 2% above the bands. The point group is that of the atoms within about 3 Å of the defect, to 0.05 Å. Modes that it makes degenerate are given as one, at their mean, since the cell's shape and its k-points can split them, and can lower the point group too. Wavenumbers are harmonic unless they're called anharmonic, and are for each element's commonest isotope. Whether a mode shows in infrared absorption or Raman scattering isn't calculated. A light atom's force constants and own wavenumbers are with every other atom held, along its three principal axes, and aren't lines of a spectrum. Its quartiles are those of the wavenumbers among which its kinetic energy along that axis is shared once all atoms move. Inside the host's bands these are rough, since they rest mostly on the perfect crystal's force constants, and are no sharp lines. A small v is a vacancy.", "structure_in_r²SCAN": {"shape": "One Cl lies 0.97 Å from a 4-fold site of As, with 4 Ga at 2.42 to 2.97 Å. Of the host's other atoms, these have drawn together: Ga–Ga from 4.01 to 2.68 Å.", "point_group": "C2v", "atoms_Å": {"Cl#1": "0.000 0.000 0.000", "Ga#2": "0.787 -1.615 1.615", "Ga#3": "0.787 1.614 -1.615", "Ga#4": "-2.646 0.946 0.945", "Ga#5": "-2.646 -0.949 -0.948"}, "largest_force_left_eV/Å": 0.007}, "electrons_in_r²SCAN": {"net_spin_μB": 0, "least_gap_within_one_spin_at_the_k_point_eV": 1.33, "energies_of_other_net_spins_above_it_unrelaxed_with_64_sites_and_one_k_point_eV": {"2 μB": 1.48}}, "top_of_the_host's_phonon_bands_in_r²SCAN": "285 cm⁻¹, from the force constants of a perfect cell of 216 sites. Those lack the long-range field of the longest longitudinal optical waves, which may lie higher, or in a gap. Without that field a gap among the optical bands can also close, and a mode in it then isn't listed.", "local_modes": "In r²SCAN none was found about Cl#1, whose motion is shared among the host's own modes, or only weakly localised.", "light_atoms_in_r²SCAN": [{"atom": "Cl#1", "neighbours_Å": {"Ga#3": 2.415, "Ga#2": 2.415, "Ga#4": 2.965, "Ga#5": 2.966}, "principal_axes": [{"axis": "0.00 -0.71 0.71", "force_constant_eV/Å²": 5.46, "own_wavenumber_cm⁻¹": 206, "quartiles_cm⁻¹": [200, 210, 210]}, {"axis": "-1.00 0.00 0.00", "force_constant_eV/Å²": 3.9, "own_wavenumber_cm⁻¹": 174, "quartiles_cm⁻¹": [160, 190, 190]}, {"axis": "0.00 0.71 0.71", "force_constant_eV/Å²": 0.91, "own_wavenumber_cm⁻¹": 84, "quartiles_cm⁻¹": [60, 70, 90]}]}], "own_wavenumber_of_Cl#1_along_its_stiffest_axis": {"by_method_with_64_sites_and_one_k_point_cm⁻¹": {"r²SCAN": 212, "HSE06": 209, "PBEsol": 202, "RPBE": 209}, "methods'_range_as_%_of_their_mean": 4.7}, "bonds_by_method_with_64_sites_and_one_k_point_Å": {"mean from Cl#1 to Ga#3 and Ga#2": {"r²SCAN": 2.408, "HSE06": 2.409, "PBEsol": 2.415, "RPBE": 2.431}}, "host_crystal": {"primitive_cell_Å": ["2.8340 -2.8341 0.0000", "-2.8340 0.0000 -2.8340", "2.8340 2.8341 0.0000"], "supercell_matrices": {"64 sites": [[2, 4, 2], [2, 0, 2], [2, 0, -2]]}}, "run_times": ["r²SCAN relaxation, force constants and local modes, in VASP, in the small cell, on a 2×2×2 k-mesh (64 atoms): 2,427 s on 32 vCPUs (Intel Xeon).", "r²SCAN relaxation and displacements, in VASP, in the small cell (64 atoms): 626 s on 16 vCPUs (AMD EPYC).", "HSE06 relaxation and displacements, in VASP, in the small cell (64 atoms): 916 s on 32 vCPUs (AMD EPYC).", "PBEsol relaxation and displacements, in VASP, in the small cell (64 atoms): 440 s on 16 vCPUs (Intel Xeon).", "RPBE relaxation and displacements, in VASP, in the small cell (64 atoms): 460 s on 16 vCPUs (AMD EPYC).", "r²SCAN single point at another spin, in VASP, in the small cell (64 atoms): 121 s on 32 vCPUs (AMD EPYC)."]}